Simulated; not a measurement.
{"formula": "PdZn2Al6", "space_group": "Immm", "property": "Bader charges", "method": {"name": "r²SCAN, with Bader's analysis of the density", "program": "our DFT code", "known_error": "In our tests on over 100 crystals, our DFT code's and VASP's mean charges of an element differed by 0.01 e in the median, and by about 0.3 e at most, in perchlorates, where our DFT code's match a calculation with all the electrons."}, "notes": ["Sites are numbered by element in the order of the structure's list, and are given only where an element's atoms differ by 0.05 e or more.", "A Bader charge is not an oxidation state: in a salt it's usually smaller, and in an alloy it also counts how the atoms share the space.", "Our own script averages the atoms' charges, and gives any maximum of the density on a bond between two like atoms of a non-metal or metalloid to those atoms.", "Electrons between the atoms, as in an electride, count as an atom's unless the density has a maximum there."], "structure": {"cell": {"a": 4.169, "b": 5.902, "c": 12.537}, "sites": [["Pd", "2a", 0, 0, 0], ["Zn", "4i", 0, 0, 0.3325], ["Al", "4h", 0, 0.2525, 0.5], ["Al", "8l", 0, 0.248, 0.1645]], "relaxed_in": "r²SCAN", "starting_structure": "a guess, made by putting other elements into another crystal's structure, and relaxing or resizing it with learned potentials"}, "values": {"mean_charges_e": {"Pd": -3.76, "Zn": -2.5, "Al": 1.46}, "charges_of_unlike_sites_e": {"Al1": 1.54, "Al2": 1.42}, "mean_basin_volumes_Å3": {"Pd": 35.5, "Zn": 28.3, "Al": 10.4}}, "ground_state": {"method": "r²SCAN", "program": "our DFT code", "energy_above_hull_meV_per_atom": 0, "magnetic_order": "none"}, "run_times": {"this_property": ["Our DFT code, r²SCAN single point with Bader charges (9 atoms, 560 k-points): 25 s on 4 vCPUs (AMD EPYC)."]}}